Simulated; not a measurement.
{"material": "Pnma YFeO₃(100) on F-43m GaP(110)", "family": "junctions of semiconductors and insulators", "design": {"substrate": "GaP", "film": "YFeO3", "fit": 1}, "method": "One abrupt interface between two stoichiometric slabs in vacuum, at 0 K, with the film strained to the substrate. Indices are on the axes of each space group's standard setting. Each crystal was relaxed beforehand in r²SCAN+rVV10 in VASP. The learned potential PET-MAD ranked its faces and endings, and with D3 chose the arrangement, and but for magnetic metals and some other magnets set the film's thinning and inner displacements and each slab's far face, which DFT holds as they are. r²SCAN+rVV10 in our DFT code (PAW, 480 eV, dipole correction) relaxed up to 6 Å on each side of the interface, and the same atoms of each slab alone, for up to three pairs of endings. The values are those of the pair with the highest work of separation less the cost of its two cuts, which is the potential's less what the bare slabs gain in DFT. Band edges are those of the unstrained bulk crystals in HSE06, plus any spin–orbit shift from r²SCAN in VASP, lined up by the atoms' potentials in each slab's middle, and followed to the interface along any field there.", "check_against_measurements": {"summary": "The valence offsets were compared with published measurements on 103 pairs, whatever face was measured, and the conduction offsets on 40, many of them derived from measured gaps. They were 0.91 and 0.93 eV off (root mean square). Half of the valence offsets were within 0.38 eV, but 19 missed by over 1 eV, and the worst by 3.9 eV. Sorted afterwards, those with a face that is said to be made neutral by a partly filled plane, or with a warning of a field, did no better than predicting no change, and those with a gap of over 6 eV were about 1.2 eV off. The work and the dipole are unchecked. About a fifth of the library was added after this comparison: most of its magnets, ordered alloys and semimetals, every crystal of over 24 atoms, and those with Pr, Nd or a noble gas.", "properties": {"valence offset": {"bar": "missed, with a mean error in a change of 0.92 eV, against a bar of 0.35 and 1.76 for predicting no change", "least_change_taken_as_resolved": "0.95 eV"}, "conduction offset": {"bar": "missed, with a mean error in a change of 0.70 eV, against a bar of 0.35 and 1.42 for predicting no change", "least_change_taken_as_resolved": "0.95 eV"}}}, "known_limit": "Our DFT code often warns that a k-mesh, which is shifted off Γ, lacks the crystal's symmetry. For 107 bulk crystals with that warning, the HSE06 gaps were within 0.1 eV of VASP's. Its effect on the slabs is untested.", "warnings": ["HSE06 can miss a magnet's gap by over 1 eV. It makes those of iron(III)'s and chromium(III)'s oxides too wide, and those of manganese(II)'s compounds too narrow.", "Nothing tests how far the two crystals would react in time, or whether this interface could be grown. Other faces, endings or oxygen contents can give very different values."], "substrate": {"formula": "GaP", "space_group": "F-43m", "lattice_lengths_A": [5.434, 5.434, 5.434], "face": "(110)", "cells_in_the_ending": 1, "outer_planes_before_relaxing": "GaP, GaP at 1.9 Å", "on_the_relaxed_bare_face": "each element's outermost atom lies at a depth of 0.0 Å for P and 0.6 Å for Ga", "hse06_gap_eV": 2.21, "r2scan_rvv10_gap_without_spin_orbit_coupling_eV": 1.79, "spin_orbit_coupling_included": true, "bare_ionisation_energy_eV": 5.75, "bare_electron_affinity_eV": 3.54}, "film": {"formula": "YFeO3", "space_group": "Pnma", "lattice_lengths_A": [5.588, 7.568, 5.253], "face": "(100)", "cells_in_the_ending": 1, "outer_planes_before_relaxing": "O₂, YO at 0.8 Å, Fe₂O at 1.2 Å, Y at 1.5 Å", "on_the_relaxed_bare_face": "each element's outermost atom lies at a depth of 0.0 Å for O, 0.7 Å for Y and 0.9 Å for Fe", "space_group_note": "The group is that without the spins. The cell was relaxed in a magnetic order of lower symmetry.", "note": "The lattice lengths are the unstrained crystal's, and the bare levels the strained film's.", "hse06_gap_eV": 3.63, "r2scan_rvv10_gap_without_spin_orbit_coupling_eV": 1.64, "spin_orbit_coupling_included": false, "bare_ionisation_energy_eV": 6.96, "bare_electron_affinity_eV": 3.33}, "fit": "1 cell of YFeO₃(100) on 2 of GaP(110), with [001] along [001], in 41.8 Å² and 120 atoms; the film is strained by +3.5% and +1.6% in the plane and −2.0% along its normal", "values": {"valence_offset_eV": -2.48, "conduction_offset_eV": -1.06, "work_of_separation_J_per_m2": 1.41, "shortest_distance_across_A": 1.96, "interface_dipole_eV": -1.26, "alignment": "staggered (type II), with the lower conduction edge in YFeO₃ and the higher valence edge in GaP"}, "standard_errors": {}, "definitions": {"valence_offset_eV": "The film's valence edge less the substrate's.", "conduction_offset_eV": "The film's conduction edge less the substrate's.", "work_of_separation_J_per_m2": "The energy to part the interface into two relaxed slabs, with the film still strained.", "shortest_distance_across_A": "The shortest distance between an atom of the substrate and one of the film.", "interface_dipole_eV": "How far joining raises the film's levels against the substrate's, from where a common vacuum level puts them."}, "search": ["the learned potential PET-MAD, with D3's dispersion, relaxed 32 placings, and has a work of separation of 1.51 J/m² for this one", "GaP ends, before relaxing and in one cell of its face, in GaP, GaP at 1.9 Å", "YFeO₃ ends, before relaxing and in one cell of its face, in O₂, YO at 0.8 Å, Fe₂O at 1.2 Å, Y at 1.5 Å", "the potential has no spin, and was given Ga in place of Fe"], "other_endings": [], "bonding": "shortest distance across 1.96 Å (O–Ga, the film's atom first); contacts within 1.17 times their covalent radii and 0.7 Å of both atoms' shortest: O–Ga 4.8 per nm² at 1.96 Å, Y–P 4.8 per nm² at 2.91–2.97 Å", "magnetism": ["bulk YFeO₃ is antiferromagnetic, with 4.0 µB on Fe, which came lowest from 4 collinear starts in VASP's r²SCAN before it was relaxed, by 82 meV for each magnetic atom; longer and non-collinear orders weren't tried, and the real crystal's may differ", "in our DFT code's spheres, which differ from VASP's, its magnetic atoms nearest the interface have 3.6 µB on Fe, against 3.6 µB on Fe at the bare face; inside the slab they have 3.8 µB on Fe", "YFeO₃'s cells are counted as magnetic ones, and its slab's moments needn't cancel", "YFeO₃'s edges leave out spin–orbit coupling", "with spins started as in the bulk, the joined cell has 0.0 µB, and its parts 0.0"], "moments_of_the_structures_atoms_bohr_magnetons": [0.0, -0.0, -0.0, 0.0, 0.0, -0.0, -0.0, -0.0, -0.0, -0.0, -0.0, -0.0, -0.0, -0.0, -0.0, 0.0, -0.0, -0.01, -0.0, -0.0, 0.0, 0.0, 0.0, 0.0, -0.0, 0.0, 0.0, 0.0, 0.0, 0.0, 0.0, 0.0, 0.0, 0.0, 0.0, 0.0, 0.0, 0.01, 0.0, 0.0, 0.19, -0.19, 0.0, -0.0, -3.63, 3.63, 0.0, -0.0, -0.02, 0.02, 0.06, -0.06, -0.0, -0.0, 3.77, -3.76, -0.0, -0.0, -0.0, 0.0, 0.02, -0.01, 0.0, -0.01, -3.81, 3.81, -0.0, -0.0, 0.01, -0.0, -0.0, 0.01, -0.0, -0.01, 3.81, -3.81, -0.01, -0.0, -0.0, 0.01, 0.01, -0.0, -0.0, -0.01, -3.81, 3.81, -0.01, -0.0, 0.01, -0.0, -0.0, 0.01, -0.0, -0.0, 3.81, -3.81, -0.01, 0.0, -0.02, 0.03, 0.01, -0.01, -0.0, 0.0, -3.76, 3.76, -0.0, 0.0, -0.06, 0.06, -0.02, 0.01, 0.0, 0.0, 3.65, -3.65, 0.0, -0.0, -0.12, 0.12], "structure": {"cell_A": [[0.0, 5.434, 0.0], [-7.685, 0.0, 0.0], [0.0, 0.0, 53.76]], "symbols": "Ga P Ga P Ga P Ga P Ga P Ga P Ga P Ga P Ga P Ga P Ga P Ga P Ga P Ga P Ga P Ga P Ga P Ga P Ga P Ga P O O Y O Fe Fe O Y O O O O Y O Fe Fe O Y O O O O Y O Fe Fe O Y O O O O Y O Fe Fe O Y O O O O Y O Fe Fe O Y O O O O Y O Fe Fe O Y O O O O Y O Fe Fe O Y O O O O Y O Fe Fe O Y O O", "substrate_atoms": 40, "positions_from_the_learned_potential_A": [[-1.93, 2.34, 7.5], [-3.85, 1.2, 6.9], [-3.84, 0.0, 8.95], [-1.92, 4.08, 9.04], [-1.92, 2.7, 10.96], [-3.84, 1.34, 10.93], [-3.84, 0.0, 12.86], [-1.92, 4.08, 12.86], [-1.92, 2.72, 14.78], [-3.84, 1.36, 14.78], [-3.84, 0.0, 16.71], [-1.92, 4.08, 16.71], [-1.92, 2.72, 18.63], [-3.84, 1.36, 18.63], [-3.85, 5.43, 20.54], [-1.92, 4.08, 20.53], [-1.92, 2.72, 22.45], [-3.84, 1.36, 22.44], [-3.76, 5.35, 24.27], [-1.92, 3.9, 24.44], [-5.77, 2.34, 7.5], [-0.01, 1.2, 6.9], [-0.0, 0.0, 8.95], [-5.77, 4.08, 9.04], [-5.76, 2.7, 10.96], [-0.0, 1.34, 10.93], [0.0, 0.0, 12.86], [-5.76, 4.08, 12.86], [-5.76, 2.72, 14.78], [0.0, 1.36, 14.78], [0.0, 0.0, 16.71], [-5.76, 4.08, 16.71], [-5.76, 2.72, 18.63], [0.0, 1.36, 18.63], [-7.68, 5.43, 20.54], [-5.76, 4.06, 20.55], [-5.76, 2.73, 22.51], [-0.0, 1.37, 22.44], [-0.08, 5.35, 24.27], [-5.76, 4.04, 24.47], [-3.98, 4.16, 46.86], [-7.53, 4.16, 46.86], [-1.91, 4.89, 46.14], [-5.76, 1.81, 46.25], [-7.54, 2.52, 45.93], [-3.97, 2.52, 45.93], [-1.92, 2.72, 45.89], [-5.76, 5.08, 45.85], [-3.44, 0.8, 44.98], [-0.39, 0.8, 44.98], [-4.24, 3.43, 44.27], [-7.29, 3.42, 44.27], [-1.92, 2.23, 43.66], [-5.76, 0.24, 43.54], [-7.64, 5.11, 43.33], [-3.87, 5.1, 43.33], [-1.92, 4.54, 43.25], [-5.76, 2.44, 42.96], [-3.4, 1.25, 42.2], [-0.44, 1.25, 42.2], [-4.25, 3.99, 41.68], [-7.23, 4.01, 41.69], [-1.93, 5.16, 40.93], [-5.78, 1.77, 40.81], [-7.68, 2.36, 40.6], [-3.84, 2.36, 40.6], [-1.89, 2.94, 40.39], [-5.74, 4.99, 40.27], [-3.43, 0.73, 39.52], [-0.44, 0.71, 39.51], [-4.28, 3.43, 38.95], [-7.27, 3.45, 38.94], [-1.9, 2.28, 38.19], [-5.74, 0.23, 38.07], [-7.68, 5.08, 37.86], [-3.84, 5.08, 37.86], [-1.94, 4.49, 37.65], [-5.77, 2.45, 37.53], [-3.39, 1.3, 36.77], [-0.41, 1.27, 36.78], [-4.25, 3.99, 36.2], [-7.23, 4.01, 36.22], [-1.93, 5.16, 35.46], [-5.78, 1.77, 35.33], [-7.68, 2.36, 35.12], [-3.84, 2.36, 35.12], [-1.89, 2.94, 34.91], [-5.74, 4.99, 34.79], [-3.43, 0.73, 34.04], [-0.44, 0.71, 34.03], [-4.28, 3.43, 33.48], [-7.27, 3.45, 33.47], [-1.9, 2.28, 32.72], [-5.74, 0.23, 32.6], [-7.68, 5.08, 32.39], [-3.84, 5.08, 32.39], [-1.94, 4.49, 32.18], [-5.77, 2.45, 32.05], [-3.39, 1.3, 31.3], [-0.41, 1.27, 31.31], [-4.24, 3.99, 30.72], [-7.29, 3.98, 30.73], [-1.92, 5.11, 29.97], [-5.76, 1.93, 29.84], [-0.04, 2.37, 29.64], [-3.8, 2.37, 29.66], [-1.91, 2.85, 29.42], [-5.76, 5.19, 29.58], [-3.56, 0.64, 28.76], [-0.28, 0.64, 28.76], [-4.13, 3.19, 27.77], [-7.39, 3.19, 27.77], [-1.92, 2.35, 27.06], [-5.76, 5.42, 27.38], [-0.05, 5.02, 27.21], [-3.78, 5.02, 27.21], [-1.92, 4.58, 27.3], [-5.76, 2.09, 26.63], [-3.7, 0.98, 25.91], [-0.13, 0.98, 25.91]], "relaxed_positions_A": [[-1.93, 2.34, 7.5], [-3.85, 1.2, 6.9], [-3.84, 0.0, 8.95], [-1.92, 4.08, 9.04], [-1.92, 2.7, 10.96], [-3.84, 1.34, 10.93], [-3.84, 0.0, 12.86], [-1.92, 4.08, 12.86], [-1.92, 2.72, 14.78], [-3.84, 1.36, 14.78], [-3.84, 0.0, 16.71], [-1.92, 4.08, 16.71], [-1.92, 2.72, 18.63], [-3.84, 1.36, 18.63], [-3.85, 5.43, 20.54], [-1.92, 4.08, 20.54], [-1.92, 2.73, 22.46], [-3.84, 1.38, 22.45], [-3.76, 5.38, 24.29], [-1.92, 3.91, 24.46], [-5.77, 2.34, 7.5], [-0.01, 1.2, 6.9], [-0.0, 0.0, 8.95], [-5.77, 4.08, 9.04], [-5.76, 2.7, 10.96], [-0.0, 1.34, 10.93], [0.0, 0.0, 12.86], [-5.76, 4.08, 12.86], [-5.76, 2.72, 14.78], [0.0, 1.36, 14.78], [0.0, 0.0, 16.71], [-5.76, 4.08, 16.71], [-5.76, 2.72, 18.63], [0.0, 1.36, 18.63], [-7.68, 5.43, 20.54], [-5.76, 4.07, 20.55], [-5.76, 2.76, 22.52], [0.0, 1.38, 22.45], [-0.08, 5.38, 24.29], [-5.76, 4.06, 24.49], [-3.98, 4.15, 46.89], [-7.53, 4.15, 46.88], [-1.91, 4.88, 46.17], [-5.76, 1.8, 46.28], [-7.54, 2.51, 45.96], [-3.97, 2.51, 45.96], [-1.92, 2.71, 45.92], [-5.76, 5.07, 45.88], [-3.44, 0.79, 45.01], [-0.39, 0.79, 45.01], [-4.24, 3.42, 44.3], [-7.29, 3.41, 44.3], [-1.92, 2.22, 43.69], [-5.76, 0.23, 43.57], [-7.64, 5.1, 43.35], [-3.87, 5.1, 43.36], [-1.92, 4.53, 43.28], [-5.76, 2.43, 42.99], [-3.41, 1.24, 42.23], [-0.44, 1.25, 42.23], [-4.25, 3.98, 41.71], [-7.23, 4.0, 41.72], [-1.93, 5.16, 40.96], [-5.78, 1.77, 40.84], [-7.68, 2.35, 40.63], [-3.84, 2.35, 40.63], [-1.9, 2.93, 40.42], [-5.74, 4.98, 40.29], [-3.43, 0.72, 39.55], [-0.44, 0.7, 39.54], [-4.28, 3.42, 38.98], [-7.27, 3.44, 38.97], [-1.9, 2.27, 38.22], [-5.74, 0.22, 38.1], [-7.68, 5.07, 37.89], [-3.84, 5.07, 37.89], [-1.94, 4.48, 37.68], [-5.77, 2.44, 37.55], [-3.39, 1.29, 36.8], [-0.41, 1.26, 36.81], [-4.25, 3.98, 36.23], [-7.23, 4.0, 36.24], [-1.93, 5.16, 35.48], [-5.78, 1.77, 35.36], [-7.68, 2.35, 35.15], [-3.84, 2.35, 35.15], [-1.9, 2.93, 34.94], [-5.74, 4.98, 34.82], [-3.43, 0.72, 34.07], [-0.44, 0.7, 34.06], [-4.28, 3.42, 33.5], [-7.27, 3.44, 33.5], [-1.9, 2.27, 32.75], [-5.74, 0.22, 32.62], [-7.68, 5.07, 32.42], [-3.84, 5.07, 32.42], [-1.94, 4.48, 32.2], [-5.77, 2.44, 32.08], [-3.39, 1.29, 31.32], [-0.41, 1.26, 31.33], [-4.25, 3.98, 30.75], [-7.28, 3.97, 30.76], [-1.92, 5.09, 29.99], [-5.76, 1.9, 29.88], [-0.04, 2.36, 29.62], [-3.8, 2.36, 29.64], [-1.91, 2.85, 29.42], [-5.76, 5.18, 29.58], [-3.57, 0.6, 28.79], [-0.26, 0.6, 28.79], [-4.13, 3.15, 27.77], [-7.39, 3.15, 27.78], [-1.92, 2.35, 26.99], [-5.76, 5.41, 27.39], [-0.05, 5.0, 27.2], [-3.78, 5.0, 27.2], [-1.92, 4.59, 27.32], [-5.76, 2.08, 26.62], [-3.68, 1.04, 25.91], [-0.15, 1.04, 25.91]], "largest_force_eV_per_A": 0.038}, "notes_on_the_results": {"warnings": ["In the slab of YFeO₃, the elements' potentials have shifted from the bulk's by amounts that differ by 0.29 eV, and their mean places its edges."]}, "run_times": ["structure search with the learned potential PET-MAD and D3 (120 atoms): 170 s on 16 vCPUs (Intel Xeon).", "r²SCAN+rVV10 potentials and edges of a bulk crystal in our DFT code, 2 runs (2 to 20 atoms): 3 to 20 s each on 16 vCPUs (AMD EPYC, Intel Xeon).", "HSE06 band edges of a bulk crystal in our DFT code, 2 runs (2 to 20 atoms): 8 to 21 s each on 16 vCPUs (AMD EPYC, Intel Xeon).", "r²SCAN+rVV10 relaxation of a slab in our DFT code, 3 runs (40 to 120 atoms): 42 to 486 s each on 16 vCPUs (Intel Xeon).", "r²SCAN+rVV10 single point of a slab in our DFT code, 3 runs (40 to 120 atoms): 30 to 530 s each on 16 vCPUs (Intel Xeon)."]}